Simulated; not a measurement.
{"material": "amorphous Si₅₈Y₃₇Al₅ oxynitride with 23% N", "family": "silicate, aluminate and oxynitride glasses", "design": {"Al": 5, "Mg": 0, "Sr": 0, "La": 0, "Y": 37, "Sc": 0, "Ta": 0, "Ti": 0, "nitrogen": 23}, "nominal_atomic_percent": {"Si": 22.26, "Y": 14.2, "Al": 1.92, "O": 47.45, "N": 14.17}, "method": "One small cell of this glass, which a learned potential quenched from the melt. r²SCAN in the DFT code relaxed the atoms without spin, in a cell whose volume the potential had set, and HSE06 was run on the result. A gap lies between a cell's highest filled and lowest empty levels at Γ, so tail and defect states count. The formation energy is from the elements' crystals and O₂ and N₂ molecules, with no correction. The quench is many orders of magnitude faster than any real melt's, and the glass has no hydrogen or pores, so a deposited film may be denser or lighter. This composition may crystallise, unmix or lose nitrogen when it is really melted.", "check_against_measurements": "None of these values has been checked against measurements.", "atoms_in_the_cell": {"Al": 2, "N": 11, "O": 37, "Si": 17, "Y": 11}, "shows_crystalline_order": false, "formation_energy_ev_per_atom": -2.814, "r2scan_gap_ev": 3.9, "hse06_gap_ev": 4.925, "relaxation": {"converged": true, "steps": 9, "energy_change_ev": -0.094, "largest_force_left_ev_per_angstrom": 0.036}, "structure_from_the_learned_potential": {"cubic_cell_side_angstrom": 10.045, "positions_angstrom": {"Al": [[3.513, 8.258, 4.042], [9.101, 6.898, 4.359]], "N": [[8.7, 0.565, 4.319], [8.19, 5.322, 9.936], [9.252, 0.043, 7.033], [3.827, 4.193, 6.328], [4.393, 2.84, 1.964], [1.275, 9.659, 5.215], [0.888, 6.942, 0.967], [0.145, 7.272, 5.957], [5.722, 5.881, 5.746], [1.128, 4.661, 5.876], [3.015, 6.893, 5.367]], "O": [[0.824, 6.152, 3.675], [1.073, 4.789, 9.281], [7.518, 7.624, 4.878], [9.62, 8.402, 3.337], [6.934, 1.286, 6.196], [4.679, 9.909, 1.623], [3.52, 4.073, 9.759], [6.631, 3.993, 8.277], [1.667, 2.231, 0.227], [1.755, 9.567, 0.473], [1.96, 2.829, 7.785], [2.517, 8.295, 2.637], [5.888, 3.819, 4.011], [3.723, 0.061, 4.312], [6.613, 1.484, 2.952], [8.811, 2.562, 9.242], [6.363, 7.869, 0.631], [2.288, 2.217, 5.229], [2.502, 4.89, 2.065], [5.228, 9.508, 9.081], [5.757, 8.691, 6.39], [4.22, 6.511, 7.839], [8.651, 5.167, 4.919], [3.639, 7.851, 0.245], [9.892, 4.476, 1.952], [9.007, 4.712, 7.524], [3.335, 0.413, 6.863], [8.805, 0.327, 0.965], [7.218, 7.109, 7.699], [8.111, 6.267, 2.495], [5.174, 7.953, 3.639], [9.156, 2.719, 5.902], [5.076, 5.396, 1.403], [7.349, 3.687, 1.94], [1.331, 8.608, 7.893], [0.823, 0.857, 2.867], [9.0, 8.449, 9.222]], "Si": [[0.131, 9.846, 3.917], [2.326, 3.472, 6.31], [8.577, 1.167, 5.893], [9.484, 4.314, 5.994], [4.113, 5.86, 6.313], [1.061, 5.641, 2.076], [6.575, 7.249, 6.2], [5.912, 2.906, 2.665], [8.204, 3.977, 8.812], [0.433, 8.901, 6.54], [3.855, 4.297, 1.324], [8.367, 4.946, 1.511], [2.011, 3.506, 9.292], [2.65, 0.642, 5.448], [2.148, 8.105, 1.08], [5.03, 8.828, 0.526], [1.407, 6.278, 5.273]], "Y": [[5.853, 5.901, 9.35], [3.578, 8.641, 7.878], [0.001, 6.529, 8.637], [0.167, 0.655, 9.317], [6.231, 9.801, 4.351], [2.845, 1.049, 1.861], [7.262, 9.304, 8.137], [8.818, 1.853, 2.359], [8.679, 8.215, 1.262], [5.964, 3.523, 6.184], [6.071, 6.029, 3.444]]}}, "structure_relaxed_by_dft": {"cubic_cell_side_angstrom": 10.045, "positions_angstrom": {"Al": [[3.471, 8.289, 4.065], [9.095, 6.875, 4.318]], "N": [[8.722, 0.537, 4.325], [8.177, 5.288, 9.935], [9.262, 0.039, 7.024], [3.818, 4.228, 6.377], [4.414, 2.822, 1.933], [1.282, 9.646, 5.221], [0.895, 6.954, 0.984], [0.118, 7.264, 5.926], [5.716, 5.907, 5.729], [1.133, 4.664, 5.893], [3.004, 6.893, 5.364]], "O": [[0.841, 6.142, 3.662], [1.054, 4.805, 9.25], [7.511, 7.609, 4.839], [9.627, 8.391, 3.313], [6.955, 1.316, 6.199], [4.708, 9.908, 1.653], [3.496, 4.085, 9.744], [6.598, 4.005, 8.278], [1.638, 2.256, 0.238], [1.801, 9.562, 0.414], [1.944, 2.824, 7.791], [2.494, 8.395, 2.646], [5.867, 3.836, 3.989], [3.725, 0.088, 4.346], [6.628, 1.496, 2.986], [8.779, 2.525, 9.137], [6.371, 7.838, 0.733], [2.322, 2.228, 5.257], [2.518, 4.875, 2.056], [5.256, 9.438, 9.13], [5.807, 8.716, 6.374], [4.243, 6.555, 7.832], [8.66, 5.141, 4.891], [3.662, 7.822, 0.315], [9.908, 4.46, 1.928], [8.967, 4.706, 7.497], [3.293, 0.411, 6.909], [8.818, 0.348, 0.988], [7.26, 7.133, 7.668], [8.12, 6.25, 2.493], [5.13, 7.97, 3.648], [9.184, 2.709, 5.885], [5.073, 5.381, 1.381], [7.379, 3.664, 1.945], [1.308, 8.545, 7.879], [0.839, 0.841, 2.864], [8.979, 8.481, 9.226]], "Si": [[0.159, 9.821, 3.903], [2.33, 3.483, 6.333], [8.585, 1.167, 5.889], [9.491, 4.302, 5.985], [4.114, 5.89, 6.315], [1.08, 5.627, 2.065], [6.588, 7.261, 6.184], [5.921, 2.905, 2.662], [8.176, 3.963, 8.785], [0.429, 8.88, 6.534], [3.864, 4.274, 1.295], [8.376, 4.929, 1.515], [1.986, 3.521, 9.289], [2.645, 0.645, 5.481], [2.152, 8.116, 1.092], [5.049, 8.8, 0.588], [1.402, 6.274, 5.273]], "Y": [[5.85, 5.906, 9.342], [3.544, 8.655, 7.959], [9.986, 6.532, 8.615], [0.161, 0.659, 9.309], [6.242, 9.795, 4.354], [2.869, 1.032, 1.864], [7.258, 9.347, 8.115], [8.842, 1.862, 2.419], [8.663, 8.22, 1.248], [5.932, 3.539, 6.172], [6.041, 6.052, 3.426]]}}, "run_times": ["a learned potential's quench at 7 K/ps in LAMMPS, 4 melts to a run, 4 runs (399 to 401 atoms): 4,493 to 4,525 s each on 4 vCPUs (AMD EPYC).", "a learned potential's quench of 6 small cells in LAMMPS (78 atoms): 238 s on 4 vCPUs (AMD EPYC).", "r²SCAN relaxation, 6 runs (78 to 81 atoms): 26 to 62 s each on 16 vCPUs (AMD EPYC, Intel Xeon).", "r²SCAN single point, 6 runs (78 to 81 atoms): 9 to 22 s each on 16 vCPUs (AMD EPYC, Intel Xeon).", "HSE06 single point, 6 runs (78 to 81 atoms): 28 to 82 s each on 16 vCPUs (AMD EPYC, Intel Xeon)."]}